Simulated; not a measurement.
{"formula": "SrPd2Si", "space_group": "Cmcm", "property": "orbital make-up of the electronic states", "method": {"name": "r²SCAN, with Löwdin's projections of the states", "program": "our DFT code", "known_error": "In our tests on 61 crystals, our DFT code and VASP agreed within 0.05 eV on a centre and 1 point on a share nine times in ten, but another choice of orbitals often changes a share by 10 to 60% of itself, and typically moves a centre by 0.1 eV, or by 0.3 for an early metal's d and 0.7 for a metal's p."}, "notes": ["Our DFT code projects the states on free atoms' orbitals, made orthogonal by Löwdin's method, and our own script averages over energy, so counts and shares are approximate.", "A shell's centre is the mean energy of the middle 80% of its filled states, over all its element's atoms, and its marks are the means around their 10% and 90% points. Its count includes its share of the bonds, so a formally empty shell has one too.", "Energies are from the Fermi level, and states are counted down to −12 eV, or −17 for Si 3p. A shell may have gaps between its marks, so its centre is a mean and needn't be a level. Weight in a distant band can pull a mark far out, and the centre too.", "Densities of states are of both spins, and are converged to about 5%, except beside narrow peaks and in dips. Those at the Fermi level are averaged over about 0.1 eV, so beside a steep edge they take in its tail.", "The rest of the states lies in shells that aren't named, such as most elements' outer s, or in no orbital, as between the atoms. Most metals' empty p shells aren't projected on, so their neighbours' counts and shares take in part of that weight.", "The empty d shell of Sr is projected on for the shares, and not for the counts.", "The d shell of Sr is wide enough to take in part of the neighbours' states, so its weight at the Fermi level can be too high."], "caution": "The crystal's structure or ground state is in some doubt; see the notes after the results.", "values": {"filled_shells": {"Pd 4d": {"electrons_per_atom": 9.4, "centre_eV": -3.4, "lower_mark_eV": -5.0, "upper_mark_eV": -1.9}, "Si 3p": {"electrons_per_atom": 3.0, "centre_eV": -3.37, "lower_mark_eV": -5.5, "upper_mark_eV": -0.4}}, "states_at_the_fermi_level_per_eV_per_atom": 0.38, "mean_states_per_eV_per_atom_in_ranges_from_the_fermi_level": {"−1.5 to 0 eV": 0.39, "−0.3 to 0 eV": 0.41, "0 to 0.3 eV": 0.36, "0 to 1.5 eV": 0.43}, "shares_at_the_fermi_level_percent": {"Si 3p": 33, "Pd 4d": 29, "Sr 4d": 19, "the rest": 20}, "states_at_the_fermi_level_per_eV_per_atom_of_its_element": {"Sr 4d": 0.29, "Pd 4d": 0.22, "Si 3p": 0.5}}, "structure": {"cell": {"a": 4.306, "b": 17.585, "c": 4.291}, "sites": [["Sr", "4c", 0, 0.0999, 0.25], ["Pd", "4c", 0, 0.4517, 0.25], ["Pd", "4c", 0, 0.7513, 0.25], ["Si", "4c", 0, 0.3176, 0.25]], "relaxed_in": "r²SCAN", "starting_structure": "a guess, made by putting other elements into another crystal's structure, and relaxing or resizing it with learned potentials"}, "ground_state": {"method": "r²SCAN", "program": "our DFT code", "energy_above_hull_meV_per_atom": 0, "magnetic_order": "none"}, "notes_on_the_results": {"notes": ["Within 1.5 eV of the Fermi level the density of states, per eV and atom and averaged over about 0.1 eV, is highest (0.64) at −0.70 eV. Within 1.5 eV of the Fermi level it is lowest (0.094) at −1.20 eV.", "The remaining notes are on the crystal's structure and ground state.", "Learned potentials relaxed some other structures of this formula and put them higher, and DFT didn't calculate them, so one may still be lower."]}, "run_times": {"this_property": ["Our DFT code, r²SCAN single point with density of states, 2 runs (8 atoms, 648 k-points, 3,840-point k-mesh for the density of states): 28 to 30 s each on 16 vCPUs (AMD EPYC).", "Of these, the runs added for the analysis of the shells (methods run: r²SCAN) used 8.0 vCPU-minutes.", "Of these, the runs added for the analysis of the Fermi level (methods run: r²SCAN) used 7.5 vCPU-minutes.", "A calculation may also rest on runs that weren't added for it."]}}